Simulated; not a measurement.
{"property": "segregation of a dopant, solute or vacancy to a planar fault", "host": "BP", "host_structure": "zinc-blende", "fault": "coherent twin boundary on (1 1 1)", "guest": "O on a site of P, at a charge of +1", "series": ["Guests on sites of P at the coherent twin boundary on (1 1 1) in zinc-blende BP"], "definition": "A segregation energy is that of the cell with the guest at a site, less that with it at the reference, 8.8 Å from the fault's middle. A negative one means that the fault binds the guest. The twin is a rotated one, which keeps the crystal's polarity. The cell has a uniform background of opposite charge, and no free carriers. The record is for this charge alone, which needn't be the stable one. The fault is polar: in r²SCAN an electron's potential energy steps by −0.045 eV across it, as the height rises towards the cation face. So a positive guest lies 0.045 eV higher anywhere above the fault, until free carriers screen the step. Its energies are shifted to count from the crystal on the other side, with the repeated cell's own field taken out. Every method takes r²SCAN's step, so they agree more than they otherwise would.", "method": "r²SCAN, with plane waves and PAW, in a fixed periodic cell of 336 sites, in which the faults lie 18 Å apart and the guest 11.1 Å from its images. The learned potential PET-MAD, which knows no charge, relaxed 24 starts, with the guest or its neighbours pushed off each site. r²SCAN relaxed every atom, from each ideal site and from a form off it, and from six pushes of the guest or a neighbour, shaken and without symmetry. The plane waves faded out smoothly about a cutoff of 540 eV, with Gaussian smearing of 0.01 eV, and energies are taken to zero width. The k-mesh was 2×2×1, shifted off Γ. The DFT code's search for lower electronic states ran on each final structure, and included magnetic ones. HSE06 and PBEsol repeated the main sites as single points on r²SCAN's structures, at 510 and 510 eV. The structures were scaled by 0.996 for PBEsol, which brings the pure host to that functional's own volume. There is no spin–orbit coupling, and no vibration or temperature. Neighbours are listed out to 2.40 Å, or to 1.22 times the nearest one's distance if that is more.", "known_errors": "No segregation energy has been checked against a measurement. Wider or longer cells moved ten guests' energies by 0.003 eV (3%) on average, and at most by 0.019. A search with about three times the starts, and harder shakes, changed one of 32 cases drawn at random by over 0.01 eV: an interstitial H, by 0.08. None of those guests had a lone pair.", "lowest_site_near_the_fault": {"height_ang": -4.27}, "sites": [{"height_ang": 0.99, "r2SCAN": {"without_the_guest": {"stacking": "hexagonal", "neighbours_ang": "3 B at 1.966, 1 B at 1.988", "bader_charge_e": -0.67}, "neighbours_ang": "2 B at 1.658, 1 B at 1.685", "move_off_the_site_ang": 0.38, "bader_charge_e": -1.5, "gap_on_a_mesh_that_misses_the_band_edges_eV": 0.36}}, {"height_ang": -1.65, "r2SCAN": {"without_the_guest": {"stacking": "cubic", "neighbours_ang": "4 B at 1.964", "bader_charge_e": -0.67}, "neighbours_ang": "3 B at 1.668", "move_off_the_site_ang": 0.32, "bader_charge_e": -1.5, "gap_on_a_mesh_that_misses_the_band_edges_eV": 0.42}}, {"height_ang": 3.62, "r2SCAN": {"without_the_guest": {"stacking": "cubic", "neighbours_ang": "4 B at 1.963", "bader_charge_e": -0.68}, "neighbours_ang": "1 B at 1.665, 2 B at 1.670", "move_off_the_site_ang": 0.35, "bader_charge_e": -1.5, "gap_on_a_mesh_that_misses_the_band_edges_eV": 0.35}}, {"height_ang": -4.27, "r2SCAN": {"without_the_guest": {"stacking": "cubic", "neighbours_ang": "4 B at 1.964", "bader_charge_e": -0.68}, "neighbours_ang": "2 B at 1.667, 1 B at 1.674", "move_off_the_site_ang": 0.35, "bader_charge_e": -1.5, "gap_on_a_mesh_that_misses_the_band_edges_eV": 0.38}}, {"height_ang": -6.89, "r2SCAN": {"without_the_guest": {"stacking": "cubic", "neighbours_ang": "4 B at 1.964", "bader_charge_e": -0.68}, "neighbours_ang": "2 B at 1.667, 1 B at 1.672", "move_off_the_site_ang": 0.35, "bader_charge_e": -1.5, "gap_on_a_mesh_that_misses_the_band_edges_eV": 0.38}}, {"height_ang": 8.85, "role": "the reference", "stands_at_eV": 0.046, "r2SCAN": {"without_the_guest": {"stacking": "cubic", "neighbours_ang": "4 B at 1.964", "bader_charge_e": -0.68}, "neighbours_ang": "3 B at 1.668", "move_off_the_site_ang": 0.35, "bader_charge_e": -1.5, "gap_on_a_mesh_that_misses_the_band_edges_eV": 0.37}}], "clean_fault_r2SCAN": {"energy_mJ_per_m2": 18.9, "expansion_along_the_normal_ang": 0.024, "volume_for_each_site_ang3": 11.68}, "perfect_crystal_r2SCAN": {"space_group": "F-43m (216)", "unstrained_cell_to_which_the_indices_refer": {"a_ang": 4.536, "b_ang": 4.536, "c_ang": 4.536, "alpha": 90.0, "beta": 90.0, "gamma": 90.0}, "bulk_modulus_at_fixed_shape_and_sites_GPa": 169, "unstrained_gap_eV": 1.41}, "structures_r2SCAN": {"about": "The atoms are those nearest the guest, in Å from it, with z along the fault's normal.", "cell_ang": [[9.623, -5.556, 0.0], [0.0, 11.112, 0.0], [0.0, 0.0, 36.715]], "at_a_height_of_0.99_ang": ["O 0.000 0.000 0.000", "B 0.233 -1.497 0.674", "B -1.180 0.950 0.674", "B 0.221 0.127 -1.666", "B 2.235 1.291 0.905", "P -1.310 -2.591 0.103", "P -2.899 0.160 0.103", "P 0.288 -1.682 -2.485", "P -1.313 1.090 -2.485", "P 0.313 -1.604 2.684", "P -1.233 1.074 2.684", "P 1.888 -2.514 0.099", "P -1.233 2.893 0.099", "P 1.869 1.079 -2.416", "B -2.904 -1.676 0.779", "B -1.317 -2.617 -1.872", "B -2.925 0.168 -1.872", "P 1.939 1.119 2.773", "P 1.923 2.998 0.117", "P 3.558 0.166 0.117"], "at_the_reference": ["O 0.000 0.000 0.000", "B 0.211 -1.516 0.661", "B -1.208 0.941 0.662", "B 0.199 0.115 -1.656", "B 2.190 1.265 0.892", "P -1.337 -2.603 0.093", "P -2.923 0.144 0.093", "P -1.350 -0.780 -2.488", "P 0.284 -1.622 2.674", "P -1.263 1.058 2.674", "P 1.846 -0.758 -2.429", "P 0.266 1.978 -2.429", "P 1.859 -2.541 0.095", "P -1.271 2.881 0.095", "B -2.932 -1.692 0.765", "B -1.344 -2.632 -1.859", "B -2.951 0.152 -1.859", "P 1.895 2.976 0.108", "P 3.525 0.153 0.108", "P 1.906 1.101 2.764"]}, "run_times": ["r²SCAN relaxation of the perfect crystal, in the DFT code (2 atoms): 7 s on 8 vCPUs (AMD EPYC).", "r²SCAN relaxation of a fault, with single points of it and of the perfect crystal, in the DFT code, 2 runs (28 to 52 atoms): 36 to 223 s each on 16 vCPUs (AMD EPYC, Intel Xeon Platinum 8375C).", "a search of a guest's sites and forms on the learned potential PET-MAD (336 atoms): 163 s on 16 vCPUs (Intel Xeon).", "r²SCAN runs of the wide cell without a guest, in the DFT code, 2 runs (336 atoms): 41 to 110 s each on 16 vCPUs (AMD EPYC 9755, Intel Xeon).", "r²SCAN relaxation and single point of a guest at one site, in the DFT code, 48 runs (336 atoms): 816 to 1,832 s each on 16 vCPUs (AMD EPYC 9755, Intel Xeon 6975P-C, Intel Xeon Platinum 8259CL, Intel Xeon Platinum 8488C).", "HSE06 single points on r²SCAN's structures, in the DFT code (336 atoms): 107 s on one H100.", "PBEsol search for the perfect crystal's volume, in the DFT code (2 atoms): 4 s on 8 vCPUs (AMD EPYC).", "PBEsol single points on r²SCAN's structures, in the DFT code, 4 runs (336 atoms): 494 to 606 s each on 16 vCPUs (AMD EPYC 9755)."]}